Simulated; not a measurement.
{"subject": "Diffusion of Mo's own atoms along the Σ17 (530)[001] symmetric tilt boundary of Mo (bcc)", "series": ["Solutes and the host's own atoms diffusing along the Σ17 (530)[001] symmetric tilt boundary of Mo (bcc), in which the moving element changes", "Diffusion of the host's own atoms along grain boundaries of Mo (bcc), in which the boundary changes", "Diffusion of the host's own atoms along the Σ17 (530)[001] symmetric tilt boundary of metals, in which the host changes"], "method": "Plane-wave PAW r²SCAN, at a cutoff of 450 eV, with no spin–orbit coupling, zero-point energy, tunnelling or entropy. The periodic cell has 144 sites and one defect, 9.5 Å from its images. Its size is fixed, as are the atoms at its second boundary, 13.2 Å away. The perfect crystal's cell has 128 sites, and meshes that are about as dense. A learned potential proposed the defect's forms and the hops between them, some of several atoms at once, within about 4.5 Å of the boundary. An optimiser of ours then relaxed on r²SCAN's forces the forms that might be lowest, and the forms and saddles of the lowest routes, aiming at 0.03 eV/Å, on 4 k-points and with a Gaussian smearing of 0.25 eV. Those runs had no spin. Each relaxed hop was traced from end to end, in steps that move no atom by more than about 1 Å, so a short one may have no points but its ends and its top. No frequencies were calculated. Each energy is a single point on 25 k-points, with a search for lower electronic states, extrapolated from a smearing of 0.15 eV. There the program solves a few k-points and interpolates to the rest, and the search's trials take a coarser mesh. The other methods are such single points on r²SCAN's deciding structures, on 25 k-points, scaled to their own volume of Mo: PBEsol (300 eV, lengths × 0.9932) and RPBE (300 eV, lengths × 1.008). Lengths, charges and moments are r²SCAN's. A route is a chain of hops that carries the defect on without end, at least partly along the named direction, and its migration barrier is its highest point over that defect's lowest form. An activation energy adds the cost of forming that defect, with the host's atoms taken from or given to the perfect crystal.", "known_errors": "In random cases without a gap, a second search, twice as hard and on another potential, changed the easiest direction's value by 0.03 eV on average (2% of the mean value), and by over 0.1 eV in 4 of 32, and the other direction's by 0.02 eV on average (1% of the mean value), and by over 0.1 eV in 3 of 32. In tests, mostly of metals' grain boundaries, a new search in a cell of about twice the area changed the easiest direction's value by 0.15 eV on average (8% of the mean value), and by over 0.1 eV in 7 of 12, and the other direction's by 0.13 eV on average (6% of the mean value), and by over 0.1 eV in 3 of 11. One ordered boundary or interface at 0 K isn't a real one, which is more disordered and has many routes.", "lab_check": "This sort missed its lab check, of activation energies in metals. Differences between guests in one metal were off by 0.41 eV, or 148% of their measured size. Differences between metals' self-diffusion were off by 0.50 eV, or 54% of their measured size. Most guests' measurements are of the triple product, which includes segregation, and were compared with the route's top over the guest in the perfect crystal. The median of three of our higher-energy boundaries stood for a polycrystal. Each was taken in its easiest direction, though a real polycrystal needs the harder ones too.", "clean_boundary": {"method": "r²SCAN", "crystal": "bcc", "sigma": 17, "disorientation_deg": 28.07, "energy_J_m2": 2.053, "excess_volume_A": 0.22, "work_of_separation_J_m2": 4.55, "roomiest_hole_radius_A": 2.0, "roomiest_hole_radius_in_the_bulk_A": 1.76, "repeat_in_coincidence_cells": 1, "found_by": "A search of 2,924 trials on interatomic potentials, ranked by the learned PET-MAD, varied the grains' slide, the boundary's number of atoms and its repeat, at the crystal's composition. r²SCAN relaxed the lowest candidates, and this is the lowest of those that ended soundly, or the simplest that ties with it."}, "doubts": ["Some of these results are doubtful; see the notes after them."], "in_the_perfect_crystal": [{"defect": "the Mo vacancy", "searched": {"PET-MAD": {"starts": 5, "forms": 1, "paths": 2}, "r²SCAN": {"forms": 1, "paths": 1}}, "forms": [{"form": "A", "emptiest_Mo_site_before_it_was_emptied": {"neighbours_A": {"Mo": [2.73, 2.73, 2.73, 2.73, 2.73, 2.73, 2.73, 2.73, 3.15, 3.15, 3.15, 3.15, 3.15, 3.15]}, "next_atom_beyond_those_A": 4.46, "Voronoi_volume_A3": 15.6}, "nearest_atom_to_that_site_now_A": 2.71, "over_the_lowest_form_eV": {"r²SCAN": 0.0}}], "formation_energy_eV": {"r²SCAN": 3.06, "PBEsol": 2.98, "RPBE": 2.76}, "main_hops": [{"hop": 1, "between_forms": ["A", "A"], "atoms_that_move_A": [["Mo", 2.7]], "Mo_at_the_top": {"neighbours_A": {"Mo": [2.65, 2.65, 2.66, 2.68, 2.68, 2.69]}, "next_atom_beyond_those_A": 3.27, "Voronoi_volume_A3": 19.3, "Bader_charge_e": 0.13}, "top_over_its_two_ends_eV": {"r²SCAN": [1.35, 1.35]}, "top_over_the_lowest_form_eV": {"r²SCAN": 1.35}}], "lowest_route_in_any_direction": {"hops_in_a_repeat": 1, "repeat_A": 2.74, "highest_hop": 1, "migration_barrier_eV": {"r²SCAN": 1.35, "PBEsol": 1.24, "RPBE": 1.19}}}, {"defect": "the Mo interstitial", "searched": {"PET-MAD": {"starts": 39, "forms": 3, "paths": 282}, "r²SCAN": {"forms": 3, "paths": 6, "further_tops_looked_at": 29}}, "forms": [{"form": "A", "Mo_atom_farthest_off_a_site": {"neighbours_A": {"Mo": [2.22, 2.28, 2.49, 2.63, 2.63, 2.77, 2.78]}, "next_atom_beyond_those_A": 3.04, "Voronoi_volume_A3": 13.9, "from_the_nearest_Mo_site_A": 1.11, "Bader_charge_e": -0.23}, "host_atoms_well_off_their_sites": 2, "over_the_lowest_form_eV": {"r²SCAN": 0.0}}, {"form": "B", "Mo_atom_farthest_off_a_site": {"neighbours_A": {"Mo": [2.22, 2.28, 2.49, 2.63, 2.63, 2.77, 2.77]}, "next_atom_beyond_those_A": 3.03, "Voronoi_volume_A3": 13.9, "from_the_nearest_Mo_site_A": 1.11, "Bader_charge_e": -0.23}, "host_atoms_well_off_their_sites": 2, "over_the_lowest_form_eV": {"r²SCAN": 0.0}}], "formation_energy_eV": {"r²SCAN": 7.97, "PBEsol": 7.82, "RPBE": 7.41}, "main_hops": [{"hop": 1, "between_forms": ["A", "B"], "atoms_that_move_A": [["Mo", 0.72]], "Mo_at_the_top": {"neighbours_A": {"Mo": [2.25, 2.25, 2.54, 2.54, 2.7, 2.7, 2.85, 2.86]}, "next_atom_beyond_those_A": 3.25, "Voronoi_volume_A3": 13.9, "Bader_charge_e": -0.26}, "top_over_its_two_ends_eV": {"r²SCAN": [0.07, 0.07]}, "top_over_the_lowest_form_eV": {"r²SCAN": 0.07}}], "lowest_route_in_any_direction": {"hops_in_a_repeat": 2, "repeat_A": 5.46, "highest_hop": 1, "migration_barrier_eV": {"r²SCAN": 0.07, "PBEsol": 0.05, "RPBE": 0.06}}}], "at_the_boundary": [{"defect": "the Mo vacancy", "searched": {"PET-MAD": {"starts": 40, "forms": 9, "paths": 59}, "r²SCAN": {"forms": 7, "paths": 2, "further_tops_looked_at": 3}}, "forms": [{"form": "A", "emptiest_Mo_site_before_it_was_emptied": {"height_A": 0.52, "neighbours_A": {"Mo": [2.45, 2.52, 2.68, 2.74, 2.75, 2.79, 2.9, 2.99, 3.07, 3.15, 3.15, 3.2]}, "next_atom_beyond_those_A": 3.53, "Voronoi_volume_A3": 15.9}, "nearest_atom_to_that_site_now_A": 2.07, "over_the_lowest_form_eV": {"r²SCAN": 0.0}}, {"form": "B", "emptiest_Mo_site_before_it_was_emptied": {"height_A": 1.61, "neighbours_A": {"Mo": [2.45, 2.57, 2.65, 2.68, 2.7, 2.71, 2.9, 3.04, 3.06]}, "next_atom_beyond_those_A": 3.15, "Voronoi_volume_A3": 15.4}, "nearest_atom_to_that_site_now_A": 1.95, "over_the_lowest_form_eV": {"r²SCAN": 0.16}}, {"form": "C", "emptiest_Mo_site_before_it_was_emptied": {"height_A": 2.58, "neighbours_A": {"Mo": [2.52, 2.64, 2.65, 2.73, 2.73, 2.75, 2.75, 2.85, 3.11, 3.12, 3.15, 3.15, 3.29]}, "next_atom_beyond_those_A": 3.8, "Voronoi_volume_A3": 15.5}, "nearest_atom_to_that_site_now_A": 1.85, "over_the_lowest_form_eV": {"r²SCAN": 0.51}}, {"form": "D", "emptiest_Mo_site_before_it_was_emptied": {"height_A": 3.65, "neighbours_A": {"Mo": [2.57, 2.66, 2.7, 2.71, 2.73, 2.75, 2.76, 2.76]}, "next_atom_beyond_those_A": 3.11, "Voronoi_volume_A3": 15.5}, "nearest_atom_to_that_site_now_A": 1.56, "host_atoms_well_off_their_sites": 1, "over_the_lowest_form_eV": {"r²SCAN": 1.04}}, {"form": "E", "emptiest_Mo_site_before_it_was_emptied": {"height_A": 1.95, "neighbours_A": {"Mo": [2.64, 2.65, 2.7, 2.73, 2.83, 2.85, 2.87, 2.99, 3.15, 3.15, 3.2, 3.2, 3.21, 3.25]}, "next_atom_beyond_those_A": 4.07, "Voronoi_volume_A3": 16.7}, "nearest_atom_to_that_site_now_A": 2.52, "over_the_lowest_form_eV": {"r²SCAN": 1.29}}, {"form": "F", "emptiest_Mo_site_before_it_was_emptied": {"height_A": 0.65, "neighbours_A": {"Mo": [2.68, 2.68, 2.74, 2.77, 2.79, 2.87, 3.04, 3.15, 3.15, 3.17, 3.25, 3.28, 3.29]}, "next_atom_beyond_those_A": 3.44, "Voronoi_volume_A3": 17.6}, "nearest_atom_to_that_site_now_A": 2.49, "over_the_lowest_form_eV": {"r²SCAN": 1.34}}, {"form": "G", "emptiest_Mo_site_before_it_was_emptied": {"height_A": 3.04, "neighbours_A": {"Mo": [2.66, 2.73, 2.73, 2.75, 2.76, 2.77, 2.79, 3.04, 3.06, 3.07, 3.15, 3.15, 3.18, 3.19]}, "next_atom_beyond_those_A": 4.24, "Voronoi_volume_A3": 16.2}, "nearest_atom_to_that_site_now_A": 2.59, "over_the_lowest_form_eV": {"r²SCAN": 1.48}}], "formation_energy_eV": {"r²SCAN": 1.38, "PBEsol": 1.44, "RPBE": 1.29}, "main_hops": [{"hop": 1, "between_forms": ["B", "A"], "atoms_that_move_A": [["Mo", 1.58]], "Mo_at_the_top": {"height_A": 0.49, "neighbours_A": {"Mo": [2.64, 2.68, 2.84, 2.85, 2.88, 2.9]}, "next_atom_beyond_those_A": 3.23, "Voronoi_volume_A3": 19.5, "Bader_charge_e": 0.14}, "top_over_its_two_ends_eV": {"r²SCAN": [0.37, 0.53]}, "top_over_the_lowest_form_eV": {"r²SCAN": 0.53}}, {"hop": 2, "between_forms": ["A", "B"], "atoms_that_move_A": [["Mo", 2.64], ["Mo", 2.56]], "Mo_at_the_top": {"height_A": 0.55, "neighbours_A": {"Mo": [2.57, 2.6, 2.64, 2.68, 2.75, 2.77, 2.9, 3.0]}, "next_atom_beyond_those_A": 3.28, "Voronoi_volume_A3": 17.4, "Bader_charge_e": -0.01}, "top_over_its_two_ends_eV": {"r²SCAN": [1.16, 1.0]}, "top_over_the_lowest_form_eV": {"r²SCAN": 1.16}}], "lowest_route_along_[001]": {"hops_in_a_repeat": 4, "repeat_A": {"[001]": 7.88, "[3-50]": 9.19}, "highest_hop": 2, "migration_barrier_eV": {"r²SCAN": 1.16, "PBEsol": 1.07, "RPBE": 0.98}}, "lowest_route_along_[3-50]": {"hops_in_a_repeat": 4, "repeat_A": {"[001]": 7.88, "[3-50]": 9.19}, "highest_hop": 2, "migration_barrier_eV": {"r²SCAN": 1.16, "PBEsol": 1.07, "RPBE": 0.98}}}, {"defect": "the Mo interstitial", "searched": {"PET-MAD": {"starts": 130, "forms": 5, "paths": 61}, "r²SCAN": {"forms": 4, "paths": 2}}, "forms": [{"form": "A", "Mo_atom_farthest_off_a_site": {"height_A": 0.26, "neighbours_A": {"Mo": [2.33, 2.39, 2.6, 2.65, 2.69, 2.74, 2.81, 2.83, 2.99, 3.0]}, "next_atom_beyond_those_A": 3.39, "Voronoi_volume_A3": 14.5, "from_the_nearest_Mo_site_A": 1.36, "Bader_charge_e": -0.22}, "host_atoms_well_off_their_sites": 2, "over_the_lowest_form_eV": {"r²SCAN": 0.0}}, {"form": "B", "Mo_atom_farthest_off_a_site": {"height_A": 0.76, "neighbours_A": {"Mo": [2.34, 2.38, 2.59, 2.7, 2.73, 2.73, 2.74, 2.8, 2.92, 3.02]}, "next_atom_beyond_those_A": 3.47, "Voronoi_volume_A3": 14.4, "from_the_nearest_Mo_site_A": 1.62, "Bader_charge_e": -0.25}, "host_atoms_well_off_their_sites": 1, "over_the_lowest_form_eV": {"r²SCAN": 0.33}}, {"form": "C", "Mo_atom_farthest_off_a_site": {"height_A": 1.4, "neighbours_A": {"Mo": [2.49, 2.49, 2.54, 2.56, 2.57, 2.65, 2.8, 3.0]}, "next_atom_beyond_those_A": 3.25, "Voronoi_volume_A3": 15.3, "from_the_nearest_Mo_site_A": 1.43, "Bader_charge_e": -0.16}, "host_atoms_well_off_their_sites": 5, "over_the_lowest_form_eV": {"r²SCAN": 1.16}}, {"form": "D", "Mo_atom_farthest_off_a_site": {"height_A": 2.05, "neighbours_A": {"Mo": [2.47, 2.5, 2.58, 2.6, 2.67, 2.92, 2.93, 3.0, 3.04, 3.08, 3.09]}, "next_atom_beyond_those_A": 3.53, "Voronoi_volume_A3": 15.7, "from_the_nearest_Mo_site_A": 1.55, "Bader_charge_e": -0.09}, "host_atoms_well_off_their_sites": 6, "over_the_lowest_form_eV": {"r²SCAN": 1.62}}], "formation_energy_eV": {"r²SCAN": 1.52, "PBEsol": 1.55, "RPBE": 1.41}, "main_hops": [{"hop": 1, "between_forms": ["A", "A"], "atoms_that_move_A": [["Mo", 2.1], ["Mo", 0.97]], "Mo_at_the_top": {"height_A": 0.24, "neighbours_A": {"Mo": [2.38, 2.41, 2.58, 2.6, 2.64, 2.68]}, "next_atom_beyond_those_A": 2.97, "Voronoi_volume_A3": 16.0, "Bader_charge_e": -0.07}, "top_over_its_two_ends_eV": {"r²SCAN": [0.75, 0.75]}, "top_over_the_lowest_form_eV": {"r²SCAN": 0.75}}, {"hop": 2, "between_forms": ["A", "A"], "atoms_that_move_A": [["Mo", 2.44], ["Mo", 2.38], ["Mo", 1.47], ["Mo", 0.95]], "Mo_at_the_top": {"height_A": 0.56, "neighbours_A": {"Mo": [2.41, 2.44, 2.52, 2.53, 2.63, 2.78, 2.84, 2.87]}, "next_atom_beyond_those_A": 3.26, "Voronoi_volume_A3": 15.2, "Bader_charge_e": -0.17}, "top_over_its_two_ends_eV": {"r²SCAN": [1.33, 1.33]}, "top_over_the_lowest_form_eV": {"r²SCAN": 1.33}}], "lowest_route_along_[001]": {"hops_in_a_repeat": 1, "repeat_A": {"[001]": 3.15, "[3-50]": 0.0}, "highest_hop": 1, "migration_barrier_eV": {"r²SCAN": 0.75, "PBEsol": 0.75, "RPBE": 0.72}}, "lowest_route_along_[3-50]": {"hops_in_a_repeat": 2, "repeat_A": {"[001]": 7.88, "[3-50]": 9.19}, "highest_hop": 2, "migration_barrier_eV": {"r²SCAN": 1.33, "PBEsol": 1.28, "RPBE": 1.21}}}], "result": {"in the perfect crystal": {"carried_in_r²SCAN_by": "the Mo vacancy", "activation_energy_eV": {"r²SCAN": 4.42, "PBEsol": 4.22, "RPBE": 3.95}}, "along [001]": {"carried_in_r²SCAN_by": "the Mo interstitial", "activation_energy_eV": {"r²SCAN": 2.27, "PBEsol": 2.3, "RPBE": 2.13}}, "along [3-50]": {"carried_in_r²SCAN_by": "the Mo vacancy", "activation_energy_eV": {"r²SCAN": 2.54, "PBEsol": 2.51, "RPBE": 2.27}}, "easiest_direction_less_the_perfect_crystal_eV": {"r²SCAN": -2.14, "PBEsol": -1.93, "RPBE": -1.82}, "agreement": "The methods agree on the sign. In r²SCAN, PBEsol and RPBE the activation energy is lower along the boundary. They span 0.32 eV, or 15% of the largest.", "log10_rates": {"about": "The common logarithm of (kT/h) exp(−E/kT), per second, with that activation energy as E. The prefactor is assumed, and entropies and correlation are left out, so it may be off by a few powers of ten.", "at_100_C": {"easiest direction": {"r²SCAN": -17.8, "PBEsol": -18.2, "RPBE": -15.9, "spread": 2.3}, "perfect crystal": {"r²SCAN": -46.8, "PBEsol": -44.1, "RPBE": -40.5, "spread": 6.3}}, "at_400_C": {"easiest direction": {"r²SCAN": -3.8, "PBEsol": -4.1, "RPBE": -2.8, "spread": 1.3}, "perfect crystal": {"r²SCAN": -19.9, "PBEsol": -18.4, "RPBE": -16.4, "spread": 3.5}}}}, "structures": {"of": "the Mo interstitial, at the boundary, relaxed in r²SCAN", "cell_A": [[9.4523, 0.0, 0.0], [4.7262, 9.186, 0.0], [0.0, 0.0, 26.3686]], "boundary_at_z_A": 13.18, "symbols": "Mo Mo Mo Mo Mo Mo Mo Mo Mo Mo Mo Mo Mo Mo Mo Mo Mo Mo Mo Mo Mo Mo Mo Mo Mo Mo Mo Mo Mo Mo Mo Mo Mo Mo Mo Mo Mo Mo Mo Mo Mo Mo Mo Mo Mo Mo Mo Mo Mo Mo Mo Mo Mo Mo Mo Mo Mo Mo Mo Mo Mo Mo Mo Mo Mo Mo Mo Mo Mo Mo Mo Mo Mo Mo Mo Mo Mo Mo Mo Mo Mo Mo Mo Mo Mo Mo Mo Mo Mo Mo Mo Mo Mo Mo Mo Mo Mo Mo Mo Mo Mo Mo Mo Mo Mo Mo Mo Mo Mo Mo Mo Mo Mo Mo Mo Mo Mo Mo Mo Mo Mo Mo Mo Mo Mo Mo Mo Mo Mo Mo Mo Mo Mo Mo Mo Mo Mo Mo Mo Mo Mo Mo Mo Mo Mo", "lowest_form_A": [[0.13, 4.9, 0.52], [1.66, 7.1, 0.65], [2.12, 0.15, 1.61], [0.5, 2.29, 1.95], [-0.29, 6.89, 24.42], [1.33, 4.75, 24.76], [2.45, 2.51, 25.72], [0.92, 0.31, 25.84], [3.28, 4.9, 0.52], [4.81, 7.1, 0.65], [5.27, 0.15, 1.61], [3.65, 2.29, 1.95], [2.86, 6.89, 24.42], [4.48, 4.75, 24.76], [5.6, 2.51, 25.72], [4.07, 0.31, 25.84], [6.44, 4.9, 0.52], [7.96, 7.1, 0.65], [8.42, 0.15, 1.61], [6.8, 2.29, 1.95], [6.01, 6.89, 24.42], [7.63, 4.75, 24.76], [8.75, 2.51, 25.72], [7.22, 0.31, 25.84], [1.88, 4.44, 2.56], [0.31, 6.64, 3.02], [-1.18, 8.75, 3.63], [1.96, 1.77, 4.16], [0.36, 3.92, 4.68], [1.92, 6.07, 5.2], [0.35, 8.23, 5.76], [0.35, 1.21, 6.28], [1.91, 3.36, 6.84], [0.32, 5.52, 7.36], [-1.24, 7.67, 7.91], [1.92, 0.66, 8.44], [0.3, 2.81, 8.97], [1.86, 4.98, 9.5], [0.38, 7.12, 10.11], [0.38, 0.13, 10.47], [1.78, 2.24, 11.24], [0.19, 4.37, 11.58], [-0.53, 6.66, 12.74], [0.65, 9.01, 12.65], [1.48, 4.31, 13.71], [-0.09, 2.09, 14.0], [-0.45, 9.09, 14.83], [1.19, 6.91, 15.19], [-0.23, 4.74, 15.82], [1.31, 2.58, 16.28], [2.8, 0.47, 16.89], [-0.31, 7.45, 17.46], [1.27, 5.28, 17.93], [-0.32, 3.12, 18.46], [1.24, 0.97, 19.02], [1.24, 7.99, 19.54], [-0.34, 5.82, 20.1], [1.23, 3.66, 20.62], [2.79, 1.5, 21.16], [-0.37, 8.52, 21.7], [1.24, 6.38, 22.22], [-0.34, 4.17, 22.75], [1.14, 2.05, 23.35], [1.13, 9.04, 23.8], [5.03, 4.44, 2.56], [3.46, 6.64, 3.02], [1.98, 8.75, 3.62], [5.11, 1.77, 4.16], [3.51, 3.91, 4.67], [5.08, 6.07, 5.2], [3.5, 8.23, 5.74], [3.5, 1.21, 6.28], [5.06, 3.36, 6.83], [3.48, 5.51, 7.33], [1.89, 7.69, 7.86], [5.06, 0.67, 8.44], [3.45, 2.8, 8.98], [5.01, 4.98, 9.47], [3.42, 7.16, 9.9], [3.57, 0.11, 10.56], [4.94, 2.3, 11.21], [3.28, 4.36, 11.58], [2.08, 6.68, 12.46], [3.81, 9.07, 12.6], [4.65, 4.29, 13.72], [3.07, 2.1, 13.94], [2.69, 9.04, 14.8], [4.35, 6.92, 15.2], [2.9, 4.77, 15.79], [4.46, 2.58, 16.27], [5.96, 0.46, 16.86], [2.82, 7.43, 17.4], [4.41, 5.28, 17.92], [2.83, 3.13, 18.46], [4.39, 0.98, 19.02], [4.38, 7.99, 19.54], [2.81, 5.82, 20.09], [4.38, 3.66, 20.61], [5.94, 1.5, 21.17], [2.79, 8.52, 21.7], [4.39, 6.38, 22.22], [2.81, 4.17, 22.74], [4.29, 2.05, 23.35], [4.28, 9.04, 23.8], [8.18, 4.44, 2.56], [6.61, 6.64, 3.02], [5.13, 8.75, 3.63], [8.26, 1.77, 4.16], [6.66, 3.92, 4.68], [8.22, 6.07, 5.2], [6.66, 8.22, 5.76], [6.65, 1.22, 6.28], [8.21, 3.38, 6.84], [6.63, 5.53, 7.37], [5.07, 7.68, 7.86], [8.2, 0.68, 8.41], [6.6, 2.82, 8.97], [8.17, 4.99, 9.53], [6.67, 7.13, 10.12], [6.69, 0.16, 10.53], [8.08, 2.29, 11.2], [6.44, 4.4, 11.57], [6.42, 6.49, 13.45], [6.88, 8.97, 12.61], [7.84, 4.22, 13.72], [6.23, 2.12, 13.9], [5.85, 9.07, 14.84], [7.64, 6.91, 15.46], [6.06, 4.73, 15.84], [7.6, 2.56, 16.28], [9.1, 0.45, 16.87], [5.95, 7.44, 17.44], [7.56, 5.26, 17.98], [5.98, 3.12, 18.48], [7.54, 0.97, 19.01], [7.54, 7.99, 19.55], [5.96, 5.82, 20.1], [7.53, 3.65, 20.62], [9.09, 1.5, 21.16], [5.93, 8.52, 21.7], [7.54, 6.38, 22.22], [5.96, 4.17, 22.74], [7.44, 2.05, 23.35], [7.43, 9.04, 23.8], [-0.05, -2.49, 11.91]], "top_of_the_easiest_route_A": [[0.13, 4.9, 0.52], [1.66, 7.1, 0.65], [2.12, 0.15, 1.61], [0.5, 2.29, 1.95], [-0.29, 6.89, 24.42], [1.33, 4.75, 24.76], [2.45, 2.51, 25.72], [0.92, 0.31, 25.84], [3.28, 4.9, 0.52], [4.81, 7.1, 0.65], [5.27, 0.15, 1.61], [3.65, 2.29, 1.95], [2.86, 6.89, 24.42], [4.48, 4.75, 24.76], [5.6, 2.51, 25.72], [4.07, 0.31, 25.84], [6.44, 4.9, 0.52], [7.96, 7.1, 0.65], [8.42, 0.15, 1.61], [6.8, 2.29, 1.95], [6.01, 6.89, 24.42], [7.63, 4.75, 24.76], [8.75, 2.51, 25.72], [7.22, 0.31, 25.84], [1.88, 4.44, 2.56], [0.3, 6.64, 3.02], [-1.18, 8.75, 3.63], [1.95, 1.77, 4.16], [0.34, 3.92, 4.68], [1.9, 6.07, 5.2], [0.33, 8.22, 5.76], [0.33, 1.22, 6.28], [1.88, 3.37, 6.84], [0.3, 5.53, 7.38], [-1.27, 7.66, 7.89], [1.88, 0.67, 8.41], [0.26, 2.83, 8.98], [1.82, 4.99, 9.52], [0.33, 7.1, 10.19], [0.33, 0.15, 10.46], [1.73, 2.27, 11.21], [0.12, 4.45, 11.59], [-0.08, 6.6, 13.24], [0.57, 9.09, 12.6], [1.52, 4.26, 13.71], [-0.04, 2.08, 13.95], [-0.4, 9.09, 14.85], [1.32, 6.91, 15.36], [-0.19, 4.73, 15.83], [1.34, 2.56, 16.28], [2.84, 0.45, 16.88], [-0.28, 7.44, 17.46], [1.3, 5.26, 17.96], [-0.29, 3.11, 18.46], [1.26, 0.97, 19.01], [1.27, 7.99, 19.55], [-0.32, 5.81, 20.1], [1.25, 3.65, 20.62], [2.81, 1.5, 21.16], [-0.35, 8.52, 21.7], [1.25, 6.37, 22.22], [-0.33, 4.16, 22.75], [1.15, 2.05, 23.35], [1.13, 9.04, 23.8], [5.03, 4.44, 2.56], [3.45, 6.64, 3.02], [1.97, 8.75, 3.63], [5.1, 1.77, 4.15], [3.49, 3.91, 4.67], [5.06, 6.07, 5.2], [3.48, 8.23, 5.74], [3.48, 1.21, 6.28], [5.04, 3.37, 6.83], [3.45, 5.52, 7.34], [1.86, 7.67, 7.89], [5.04, 0.67, 8.43], [3.42, 2.8, 8.98], [4.96, 4.99, 9.48], [3.42, 7.15, 9.97], [3.52, 0.09, 10.46], [4.86, 2.26, 11.22], [3.27, 4.37, 11.59], [2.32, 6.71, 12.63], [3.74, 9.11, 12.6], [4.69, 4.36, 13.7], [3.09, 2.09, 14.01], [2.74, 9.06, 14.82], [4.42, 6.89, 15.12], [2.95, 4.76, 15.78], [4.5, 2.6, 16.26], [5.99, 0.46, 16.89], [2.87, 7.43, 17.42], [4.45, 5.28, 17.92], [2.86, 3.12, 18.45], [4.42, 0.98, 19.01], [4.41, 7.98, 19.53], [2.84, 5.82, 20.1], [4.39, 3.66, 20.61], [5.96, 1.5, 21.16], [2.8, 8.52, 21.7], [4.4, 6.38, 22.22], [2.82, 4.17, 22.74], [4.3, 2.05, 23.35], [4.28, 9.04, 23.8], [8.18, 4.44, 2.56], [6.6, 6.64, 3.02], [5.12, 8.75, 3.63], [8.25, 1.77, 4.16], [6.64, 3.92, 4.67], [8.21, 6.07, 5.2], [6.64, 8.22, 5.75], [6.63, 1.21, 6.28], [8.19, 3.38, 6.84], [6.6, 5.52, 7.36], [5.03, 7.68, 7.88], [8.17, 0.68, 8.4], [6.56, 2.81, 8.97], [8.11, 5.0, 9.52], [6.59, 7.14, 10.05], [6.66, 0.12, 10.5], [8.03, 2.3, 11.18], [6.37, 4.36, 11.57], [6.98, 6.58, 12.95], [6.88, 9.14, 12.52], [7.86, 4.21, 13.71], [6.24, 2.09, 13.98], [5.9, 9.02, 14.79], [7.62, 6.9, 15.42], [6.1, 4.76, 15.79], [7.65, 2.57, 16.28], [9.15, 0.44, 16.84], [5.99, 7.43, 17.43], [7.6, 5.26, 17.97], [6.01, 3.13, 18.46], [7.57, 0.97, 19.01], [7.56, 7.99, 19.55], [5.98, 5.82, 20.1], [7.55, 3.65, 20.62], [9.11, 1.49, 21.16], [5.95, 8.52, 21.7], [7.55, 6.37, 22.22], [5.97, 4.17, 22.74], [7.45, 2.05, 23.35], [7.44, 9.04, 23.8], [0.04, -2.47, 12.08]]}, "notes_on_the_results": {"doubts": ["For the Mo interstitial, at the boundary: its highest hop along [3-50] moves 4 atoms at once, by 7.2 Å in all, in a cell only 9.5 Å wide, so its barrier may depend on that width."]}, "run_times": ["search for forms and paths on the learned potential PET-MAD, 3 runs (129 to 145 atoms): 23 to 1,071 s each on 16 vCPUs (AMD EPYC).", "r²SCAN relaxations of forms, paths and saddles in the DFT code, 37 runs (127 to 145 atoms): 190 to 8,907 s each on 8 vCPUs (AMD EPYC, AMD EPYC 9755, Intel Xeon).", "search for forms and paths on the learned potential PET-MAD, 23 runs (127 to 145 atoms): 2 to 1,625 s each on 8 vCPUs (AMD EPYC, Intel Xeon).", "r²SCAN single point, with a search for lower electronic states, in the DFT code, 10 runs (127 to 144 atoms): 33 to 52 s each on one H200.", "r²SCAN single point, with a search for lower electronic states, in the DFT code, 5 runs (127 to 143 atoms): 32 to 53 s each on one H100.", "PBEsol stresses of the perfect crystal, for its lattice, in the DFT code (1 atoms): 5 s on 16 vCPUs (AMD EPYC).", "PBEsol single point, with a search for lower electronic states, in the DFT code, 6 runs (127 to 145 atoms): 20 to 26 s each on one H200.", "RPBE stresses of the perfect crystal, for its lattice, in the DFT code (1 atoms): 4 s on 16 vCPUs (AMD EPYC).", "RPBE single point, with a search for lower electronic states, in the DFT code, 5 runs (127 to 145 atoms): 15 to 23 s each on one H200.", "r²SCAN single point, with a search for lower electronic states, in the DFT code, 7 runs (128 to 145 atoms): 265 to 999 s each on 16 vCPUs (AMD EPYC).", "PBEsol single point, with a search for lower electronic states, in the DFT code, 3 runs (128 to 145 atoms): 143 to 328 s each on 16 vCPUs (AMD EPYC).", "RPBE single point, with a search for lower electronic states, in the DFT code, 3 runs (128 to 145 atoms): 108 to 324 s each on 16 vCPUs (AMD EPYC).", "RPBE single point, with a search for lower electronic states, in the DFT code, 4 runs (127 to 129 atoms): 17 to 18 s each on one H100.", "r²SCAN relaxations of forms, paths and saddles in the DFT code, 2 runs (129 atoms): 15 to 31 s each on one H100.", "PBEsol single point, with a search for lower electronic states, in the DFT code, 3 runs (129 atoms): 21 s each on one H100."]}